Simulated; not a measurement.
{"property": "cleavage with guests", "host": "Mo", "host_structure": "bcc", "plane": "(1 0 0)", "guest": "Li on Mo sites", "coverage": "2.52 per nm², which is 1 in 4 of the plane's own cells", "series": ["The cleavage of bcc Mo on (1 0 0), with guests on Mo sites, 1 in 4 cells", "The cleavage of bcc Mo on (1 0 0), with Li on Mo sites"], "definition": "The guests lie in an ordered sheet at the cut. The work of separation is the energy to part the crystal at a cut, per unit area, and so is the sum of the two new faces' energies. The rigid one moves the two sides apart with no atom relaxed, and the traction is its slope with the opening. The relaxed work's change for each guest is the guest's energy on the new face less that in the crystal, which is the segregation energy in Rice and Wang's theory of embrittlement. A negative one weakens the crystal. The number of guests is fixed, as in a fast fracture, and every cell is neutral. The relaxed work takes them from their lowest form in the crystal to their lowest on a face, and the rigid one parts the crystal as it has relaxed around them. The rigid values are those of one cut. The cut one layer further along, or one that leaves the guests on the other half, can be weaker. Other defects of the same atoms in the crystal, such as an interstitial guest beside a vacancy, weren't searched, and may be lower. The z axis is the plane's normal, so a slab's upper face is (1 0 0).", "method": "r²SCAN in VASP 6.6.1 (a patched build), on 40 sites that are 15.8 Å thick, in a cell of 6.30 × 6.30 Å, with about 12.5 Å of vacuum once they're apart. The learned potential PET-MAD ranked the plane's cuts, of which r²SCAN's lowest was taken, and searched the clean faces for a reconstruction in this cell. It then relaxed the guest from the faces' outermost Mo sites, and from each sort of Mo site in the crystal, in 22 relaxations. r²SCAN relaxed the lowest forms, and every value and structure here is DFT's. In the crystal the plane's lattice and the cell's lean were held, and its height relaxed on the coarser mesh, so the traction at no opening isn't quite zero. The guest was given no moment of its own in its relaxations. In the guest's relaxations, the host's own atoms were given moments only on a face whose clean form has some. Proposed forms in which a layer peels off, or a whole dense plane of a clean face slides onto other sites, were left out, since in a metastable crystal they begin another phase. The slab's middle, with 8 of its atoms, was held as in the crystal. The rest was relaxed on 18 k-points, and the energy is on 49 k-points, with Methfessel–Paxton smearing of 0.16 eV and, where its faces differ, a dipole correction. A relaxation had that only if the slab has a gap and its two vacuum levels differ by over 1 eV. The closed cell has the same points in the plane, and its cut was opened by lengthening its third vector, with fewer points along that as it opens, which can move the curve's tail by up to 3% of the work. All values are from plane waves to 600 eV and the PAW datasets Mo_sv_GW and Li_sv_GW. Stresses were corrected for the basis's Pulay stress. Moments, parallel on each face, were tried on any d elements among the atoms that lose bonds. A magnetic state is given if it's over 4 meV lower, so where moments are just setting in, a traction can be too high by a few per cent of the peak. PBEsol, RPBE and r²SCAN+rVV10 repeated the key energies, and the traction at r²SCAN's peak, as single points on its structures, strained to their own lattices, but for r²SCAN+rVV10, which is on r²SCAN's. The other functionals had the starting moments of r²SCAN's magnetic states, and tried no others. Bader's charges are from critic2. Neighbours are listed out to 3.33 Å, or to 1.22 times the nearest one's distance if that is more, and gaps are those on the k-mesh. There is no spin–orbit coupling, zero-point motion or temperature.", "known_errors": "On the cases calculated so far, the main method missed its check against published measurements, most of them taken from abstracts or at second hand: against solutes' measured enthalpies of segregation to elements' surfaces, the sign was right in 63 of 69. The size was off by 85% (0.33 eV) at the median of 30, and typically 1.7 times the measured one, and the order was right in 87% of the pairs whose measurements differ by over 30%. In a few tests, a finer k-mesh, a thicker slab or single points in a second code, our DFT code, moved a guest's change in the relaxed work by about 0.01 eV, or under 1% of its cell's work. A harder search of 9 random cases moved none by over 0.01 eV. Those forms are included, but a face, or a guest on a site, may have a lower one too. The changes in the rigid work and the traction depend far more on the guest's form, and on how it lies to the cut: with N in AlN, two equally low forms give the first as 0.0 and −1.0 eV. ", "doubts": ["Some of these results are doubtful; see the notes after them."], "change_in_the_relaxed_work_eV_per_guest": {"r2SCAN": -2.56, "PBEsol": -2.56, "RPBE": -2.29, "r2SCAN+rVV10": -2.69}, "agreement_on_that_change": "The methods agree on the sign. They span 0.4 eV, or 16% of their mean size.", "change_in_the_relaxed_work_percent": {"r2SCAN": -15.2, "PBEsol": -14.8, "RPBE": -15.3, "r2SCAN+rVV10": -14.5}, "change_in_the_rigid_work_eV_per_guest": {"r2SCAN": -2.78, "PBEsol": -2.56, "RPBE": -2.4, "r2SCAN+rVV10": -2.91}, "change_in_the_peak_traction_percent": {"r2SCAN": -11.9, "PBEsol": -10.3, "RPBE": -11.0, "r2SCAN+rVV10": -11.7}, "agreement_on_the_traction's_change": "The methods agree on the sign. They span 1.6 percentage points, or 14% of their mean size.", "relaxed_work_of_separation_J_per_m2": {"with_guests": {"r2SCAN": 5.77, "PBEsol": 6.04, "RPBE": 5.04, "r2SCAN+rVV10": 6.4}, "clean": {"r2SCAN": 6.81, "PBEsol": 7.08, "RPBE": 5.96, "r2SCAN+rVV10": 7.48}}, "peak_traction_GPa": {"with_guests": {"r2SCAN": 37.8, "PBEsol": 37.8, "RPBE": 33.0, "r2SCAN+rVV10": 39.4}, "clean": {"r2SCAN": 42.9, "PBEsol": 42.2, "RPBE": 37.1, "r2SCAN+rVV10": 44.6}}, "cut": {"bonds_broken_in_the_cell": "16 Mo–Mo of 2.73 Å, 8 Mo–Mo of 3.15 Å", "outermost_atoms": "4 Mo on both faces", "gap_between_its_atomic_planes_ang": 1.58}, "perfect_crystal_r2SCAN": {"space_group": "Im-3m (229)", "conventional_cell_to_which_the_indices_refer": {"a_ang": 3.151}, "atoms": [{"element": "Mo", "neighbours_ang": "8 Mo at 2.729, 6 Mo at 3.151", "bader_charge_e": 0.0}]}, "guest_in_the_crystal_r2SCAN": {"distance_from_the_cut's_middle_ang": 0.79, "neighbours_ang": "8 Mo at 2.743, 2 Mo at 3.092, 4 Mo at 3.151", "bader_charge_e": 0.83, "expansion_along_the_normal_on_the_coarser_mesh_ang": -0.03, "that_on_the_finer_mesh_estimated_from_its_remaining_stress_ang": -0.06, "starts_on_the_coarser_mesh": [{"start": "one of the search's", "ended": "as the one given"}], "structure": {"cell_ang": [[6.303, 0.0, 0.0], [0.0, 6.303, 0.0], [0.0, 0.0, 15.723]], "atoms_ang": ["Mo 1.564 -1.564 0.790", "Mo 3.151 -3.151 2.306", "Mo 4.726 -4.726 3.929", "Mo 6.303 -6.303 5.493", "Mo 7.878 -7.878 7.075", "Mo 9.454 -9.454 8.661", "Mo 11.029 -11.029 10.222", "Mo 12.606 -12.606 11.805", "Mo 14.169 -14.169 13.361", "Mo 1.564 1.564 0.790", "Mo 3.151 0.000 2.354", "Mo 4.726 -1.577 3.929", "Mo 6.303 -3.151 5.503", "Mo 7.878 -4.727 7.075", "Mo 9.454 -6.303 8.648", "Mo 11.029 -7.880 10.222", "Mo 12.606 -9.454 11.796", "Mo 14.169 -11.042 13.361", "Mo 15.757 -12.606 14.937", "Mo 4.739 -1.564 0.790", "Mo 6.303 -3.151 2.354", "Mo 7.880 -4.726 3.929", "Mo 9.454 -6.303 5.503", "Mo 11.030 -7.878 7.075", "Mo 12.606 -9.454 8.648", "Mo 14.182 -11.029 10.222", "Mo 15.757 -12.606 11.796", "Mo 17.345 -14.169 13.361", "Mo 18.908 -15.757 14.937", "Mo 4.739 1.564 0.790", "Mo 6.303 0.000 2.345", "Mo 7.880 -1.577 3.929", "Mo 9.454 -3.151 5.490", "Mo 11.030 -4.727 7.075", "Mo 12.606 -6.303 8.658", "Mo 14.182 -7.880 10.222", "Mo 15.757 -9.454 11.845", "Mo 17.345 -11.042 13.361", "Mo 18.908 -12.606 14.937", "Li 15.757 -15.757 14.937"]}}, "guest_on_a_face_r2SCAN": {"face": "upper", "height_over_the_host's_outermost_atom_ang": 0.48, "neighbours_ang": "4 Mo at 2.899, 2 Mo at 3.187, 2 Mo at 3.202, 1 Mo at 3.424", "bader_charge_e": 0.86, "work_function_eV": {"upper_face": 3.37, "lower_face": 3.99}, "starts_on_the_coarser_mesh": [{"start": "one of the search's", "ended": "as the one given"}], "structure": {"cell_ang": [[6.303, 0.0, 0.0], [0.0, 6.303, 0.0], [0.0, 0.0, 26.7]], "atoms_ang": ["Mo 1.748 -1.401 6.362", "Mo 3.140 -3.163 7.797", "Mo 4.729 -4.726 9.407", "Mo 6.300 -6.306 10.971", "Mo 7.879 -7.879 12.553", "Mo 9.454 -9.454 14.128", "Mo 11.028 -11.028 15.716", "Mo 12.605 -12.606 17.264", "Mo 14.177 -14.173 18.887", "Mo 1.400 1.400 6.361", "Mo 3.160 0.008 7.799", "Mo 4.724 -1.579 9.407", "Mo 6.302 -3.153 10.964", "Mo 7.879 -4.727 12.553", "Mo 9.454 -6.303 14.128", "Mo 11.028 -7.880 15.717", "Mo 12.607 -9.453 17.248", "Mo 14.176 -11.035 18.890", "Mo 15.761 -12.595 20.209", "Mo 4.552 -1.750 6.365", "Mo 6.311 -3.143 7.799", "Mo 7.876 -4.730 9.406", "Mo 9.452 -6.304 10.964", "Mo 11.030 -7.879 12.553", "Mo 12.606 -9.454 14.128", "Mo 14.187 -11.024 15.717", "Mo 15.759 -12.604 17.248", "Mo 17.339 -14.175 18.889", "Mo 18.919 -15.753 20.209", "Mo 4.902 1.748 6.362", "Mo 6.294 -0.009 7.802", "Mo 7.880 -1.574 9.407", "Mo 9.452 -3.153 10.962", "Mo 11.030 -4.727 12.553", "Mo 12.606 -6.303 14.128", "Mo 14.183 -7.881 15.716", "Mo 15.758 -9.454 17.308", "Mo 17.341 -11.034 18.887", "Mo 18.892 -12.622 20.249", "Li 15.760 -15.755 20.732"]}}, "clean_slab_r2SCAN": {"work_function_eV": 3.97, "largest_move_from_the_crystal's_sites_ang": 0.27, "gain_over_the_plane's_own_cell_by_reconstructing_J_per_m2": 0.15}, "rigid_opening_with_guests_r2SCAN": {"columns": ["opening_ang", "energy_J_per_m2", "traction_GPa", "largest_moment_muB"], "rows": ["0 | 0.0 | 0.4 | –", "0.25 | 0.382 | 26.7 | –", "0.45 | 1.024 | 36.0 | –", "0.61 | 1.62 | 37.8 | –", "0.65 | 1.771 | 37.7 | –", "0.9 | 2.682 | 34.5 | –", "1.4 | 4.13 | 23.5 | –", "2.2 | 5.413 | 10.5 | 1.0", "apart | 6.453 | – | 1.14"]}, "rigid_opening_clean_r2SCAN": {"columns": ["opening_ang", "energy_J_per_m2", "traction_GPa", "largest_moment_muB"], "rows": ["0 | 0.0 | -0.46 | –", "0.25 | 0.418 | 31.0 | –", "0.45 | 1.153 | 40.9 | –", "0.65 | 2.0 | 42.9 | –", "0.9 | 3.052 | 40.6 | –", "1.4 | 4.792 | 29.3 | –", "2.2 | 6.391 | 12.4 | 0.62", "apart | 7.573 | – | 0.74"]}, "notes_on_the_results": {"doubts": ["From either of two starts, a single point for PBEsol's value kept under half the moments of the state that it repeats, so it may be another magnetic state's.", "From either of two starts, a single point for RPBE's value kept under half the moments of the state that it repeats, so it may be another magnetic state's.", "r²SCAN gave the host's atoms at the faces moments of up to 1.14 μB, though the crystal isn't a magnet. It tends to overstate metals' magnetism."]}, "run_times": ["r²SCAN relaxation of the crystal, in VASP (1 atoms): 178 s on 16 vCPUs (AMD EPYC).", "a search of cuts and their faces on the learned potential PET-MAD (10 atoms): 68 s on 16 vCPUs (Intel Xeon).", "r²SCAN relaxation of a slab, in VASP (10 atoms): 504 s on 16 vCPUs (AMD EPYC).", "r²SCAN trial of moments, in VASP (10 atoms): 2,384 s on 16 vCPUs (AMD EPYC).", "r²SCAN relaxation of a slab, from a shake, in VASP (10 atoms): 1,091 s on 16 vCPUs (AMD EPYC).", "a search of faces in a wider cell on the learned potential PET-MAD (40 atoms): 252 s on 16 vCPUs (Intel Xeon).", "r²SCAN relaxation of a slab, in VASP, 3 runs (40 atoms): 1,081 to 3,836 s each on 32 vCPUs (AMD EPYC).", "r²SCAN trial of moments, in VASP (40 atoms): 6,161 s on 32 vCPUs (AMD EPYC).", "r²SCAN relaxation of a slab, from a shake, in VASP (40 atoms): 6,433 s on 32 vCPUs (AMD EPYC).", "a search of a guest's sites on the learned potential PET-MAD (40 atoms): 77 s on 16 vCPUs (AMD EPYC).", "r²SCAN single point of the closed cell, in VASP, 3 runs (40 atoms): 1,000 to 1,833 s each on 32 vCPUs (AMD EPYC).", "r²SCAN single point of a slab, in VASP, 4 runs (40 atoms): 3,306 to 5,959 s each on 32 vCPUs (AMD EPYC, Intel Xeon).", "r²SCAN single point of a partly opened cut, in VASP, 13 runs (40 atoms): 1,356 to 6,984 s each on 32 vCPUs (AMD EPYC, Intel Xeon).", "PBEsol relaxation of the crystal, in VASP (1 atoms): 78 s on 16 vCPUs (AMD EPYC).", "PBEsol single point of the closed cell, in VASP, 2 runs (40 atoms): 855 to 949 s each on 32 vCPUs (AMD EPYC, Intel Xeon).", "PBEsol single point of a slab, in VASP, 6 runs (40 atoms): 1,550 to 4,902 s each on 32 vCPUs (AMD EPYC).", "PBEsol single point of a partly opened cut, in VASP, 2 runs (40 atoms): 762 to 907 s each on 32 vCPUs (Intel Xeon).", "RPBE relaxation of the crystal, in VASP (1 atoms): 36 s on 16 vCPUs (AMD EPYC).", "RPBE single point of the closed cell, in VASP, 2 runs (40 atoms): 942 to 1,350 s each on 32 vCPUs (AMD EPYC, Intel Xeon).", "RPBE single point of a slab, in VASP, 6 runs (40 atoms): 1,734 to 9,424 s each on 32 vCPUs (AMD EPYC, Intel Xeon).", "RPBE single point of a partly opened cut, in VASP, 2 runs (40 atoms): 847 to 1,227 s each on 32 vCPUs (AMD EPYC).", "r²SCAN+rVV10 single point of the closed cell, in VASP, 2 runs (40 atoms): 1,224 to 1,511 s each on 32 vCPUs (AMD EPYC, Intel Xeon).", "r²SCAN+rVV10 single point of a slab, in VASP, 4 runs (40 atoms): 1,966 to 4,046 s each on 32 vCPUs (AMD EPYC).", "r²SCAN+rVV10 single point of a partly opened cut, in VASP, 2 runs (40 atoms): 1,581 to 1,623 s each on 32 vCPUs (AMD EPYC).", "r²SCAN relaxation of the crystal with its guest, in VASP (40 atoms): 1,795 s on 32 vCPUs (AMD EPYC)."]}